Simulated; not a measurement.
{"series": "Adsorption of the dimethylaminosilanes on bare rutile SnO₂(110)", "what_changes": "the number of amino groups", "about": "These values are gathered from the members' own records, and the series may have further members that aren't given here. A pair of members is compared in the methods that have both. The methods disagree on it if two put it in opposite orders, each by more than any stated margin, and it's otherwise too close to tell if one is within that margin. Signs are counted likewise. A percentage is null where the mean size is within the margin. Agreement between methods doesn't show that they're right.", "quantities": [{"quantity": "adsorption energy, in eV", "methods_and_checks": ["Plane-wave PAW DFT, with one adsorbate in a periodic slab's cell. A learned potential proposed the poses, r²SCAN+rVV10 relaxed the best, and the other functionals took its lowest structure, which they relaxed again on metals and left as it was elsewhere, so another form may be lower in them. Each value is for the lowest structure found in which the adsorbate stays whole, counted from the clean slab and the free adsorbate, and is negative for binding. A member that reacted in every start, or in effect in its lowest structure, is missing. Reactions weren't searched for and no barrier was calculated, so a member with no remark on a lower product may be only metastable too. Members can also differ in their cell, as each one's coverage shows, and unlike surfaces in their slab's thickness and in how fully they're ended."], "members": [{"member": "SiH4", "note": "0.8 per nm²; H partly bonded to the surface's Sn at 2.08 Å; the search also met a lower product of a reaction, at -2.98 eV in r²SCAN+rVV10; that product may have a partly filled band, so its energy may depend more than usual on the coverage; its class is unchecked against measurements; its own record has a doubt", "r²SCAN+rVV10": -0.63, "rev-vdW-DF2": -0.51, "RPBE-D3": -0.42, "HSE06-D3": -0.68, "ωB97M-V": -0.65}, {"member": "SiH3(NMe2)", "note": "0.8 per nm²; Si bonded to the surface's O at 1.77 Å; the search also met a lower product of a reaction, at -3.56 eV in r²SCAN+rVV10; that product may have a partly filled band, so its energy may depend more than usual on the coverage; its class is unchecked against measurements; its own record has a doubt", "r²SCAN+rVV10": -1.96, "rev-vdW-DF2": -1.69, "RPBE-D3": -1.36, "HSE06-D3": -1.88, "ωB97M-V": -1.83}, {"member": "SiH(NMe2)3", "note": "0.8 per nm²; N bonded to the surface's Sn at 2.40 Å; the search also met a lower product of a reaction, at -4.38 eV in r²SCAN+rVV10; that product may have a partly filled band, so its energy may depend more than usual on the coverage; its class is unchecked against measurements; its own record has a doubt", "r²SCAN+rVV10": -2.5, "rev-vdW-DF2": -1.99, "RPBE-D3": -1.72, "HSE06-D3": -2.5, "ωB97M-V": -2.74}], "agreement": {"margin": 0.05, "all methods": {"on_each_member's_sign": {"agree": 3, "disagree": 0}, "on_each_pair's_order": {"agree": 3, "disagree": 0}}, "rev-vdW-DF2 against r²SCAN+rVV10": {"on_each_member's_sign": {"agree": 3, "disagree": 0}, "on_each_pair's_order": {"agree": 3, "disagree": 0}, "mean_difference": 0.3, "mean_absolute_difference_as_percent_of_the_mean_size": 17.7, "mean_absolute_difference_in_changes_between_members_as_percent_of_their_mean_size": 20.9}, "RPBE-D3 against r²SCAN+rVV10": {"on_each_member's_sign": {"agree": 3, "disagree": 0}, "on_each_pair's_order": {"agree": 3, "disagree": 0}, "mean_difference": 0.53, "mean_absolute_difference_as_percent_of_the_mean_size": 31.2, "mean_absolute_difference_in_changes_between_members_as_percent_of_their_mean_size": 30.5}, "HSE06-D3 against r²SCAN+rVV10": {"on_each_member's_sign": {"agree": 3, "disagree": 0}, "on_each_pair's_order": {"agree": 3, "disagree": 0}, "mean_difference": 0.01, "mean_absolute_difference_as_percent_of_the_mean_size": 2.6, "mean_absolute_difference_in_changes_between_members_as_percent_of_their_mean_size": 7.0}, "ωB97M-V against r²SCAN+rVV10": {"on_each_member's_sign": {"agree": 3, "disagree": 0}, "on_each_pair's_order": {"agree": 3, "disagree": 0}, "mean_difference": -0.0433, "mean_absolute_difference_as_percent_of_the_mean_size": 7.7, "mean_absolute_difference_in_changes_between_members_as_percent_of_their_mean_size": 19.8}}}]}